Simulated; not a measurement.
{"material": "amorphous As₃₄Se₆₆", "family": "chalcogenide glasses", "design": {"Ge": 0, "As": 34, "Sb": 0, "Si": 0, "Ga": 0, "chalcogens": {"Se": 100}}, "nominal_atomic_percent": {"As": 34, "Se": 66.0}, "method": "One small cell of this glass, which a learned potential quenched from the melt. r²SCAN-D3 in the DFT code relaxed the atoms without spin, in a cell whose volume the potential had set, and HSE06 was run on the result. A gap lies between a cell's highest filled and lowest empty levels at Γ. The gap without tail states leaves about four orbitals per hundred atoms out of each band. The formation energy is from the elements' crystals, with no correction. The quench is many orders of magnitude faster than any real melt's, and the glass has no hydrogen or pores, so a deposited film may be denser or lighter. This composition may crystallise or unmix when it is really melted. In tests r²SCAN-D3 lowered the potential's resting cells by 20 to 75 meV/atom, so the potential's structures are approximate.", "check_against_measurements": "None of these values has been checked against measurements.", "atoms_in_the_cell": {"As": 28, "Se": 54}, "shows_crystalline_order": false, "formation_energy_ev_per_atom": -0.017, "r2scan_gap_ev": 1.315, "r2scan_gap_without_tail_states_ev": 1.72, "hse06_gap_ev": 1.814, "hse06_gap_without_tail_states_ev": 2.258, "relaxation": {"converged": true, "steps": 23, "energy_change_ev": -1.778, "largest_force_left_ev_per_angstrom": 0.052}, "structure_from_the_learned_potential": {"cubic_cell_side_angstrom": 13.555, "positions_angstrom": {"As": [[10.322, 1.713, 1.169], [10.465, 7.557, 4.528], [13.134, 1.499, 8.589], [9.573, 0.657, 5.127], [3.076, 6.566, 5.234], [2.874, 7.257, 1.5], [0.922, 7.448, 13.408], [1.994, 11.178, 0.038], [7.071, 2.885, 10.435], [3.377, 2.796, 10.431], [5.377, 8.731, 6.413], [1.375, 9.812, 5.422], [5.387, 6.017, 13.123], [13.064, 13.082, 11.791], [9.77, 1.452, 8.392], [10.78, 11.697, 0.964], [2.403, 1.459, 3.274], [7.762, 9.13, 11.122], [1.43, 3.879, 7.088], [10.001, 11.786, 10.878], [4.859, 10.548, 10.301], [0.478, 7.122, 9.014], [9.586, 7.025, 7.966], [9.584, 9.86, 2.266], [8.065, 5.139, 5.416], [12.982, 6.287, 2.532], [6.742, 12.07, 2.78], [7.546, 3.461, 0.642]], "Se": [[6.061, 1.077, 11.758], [0.358, 10.546, 7.5], [1.703, 4.395, 11.247], [12.167, 12.011, 9.819], [5.645, 11.805, 8.382], [10.575, 5.998, 9.949], [4.189, 10.811, 6.855], [7.263, 11.149, 4.949], [11.108, 6.056, 6.333], [13.378, 1.78, 10.982], [0.795, 7.482, 5.464], [4.154, 12.15, 0.502], [1.45, 9.322, 9.158], [7.349, 1.493, 8.492], [1.237, 1.168, 1.171], [9.904, 12.922, 7.173], [9.066, 13.299, 0.452], [11.677, 0.456, 3.872], [0.191, 3.598, 5.015], [10.706, 10.236, 12.611], [7.723, 5.485, 7.779], [10.123, 2.662, 6.32], [4.575, 8.232, 0.106], [4.299, 8.413, 4.269], [5.768, 4.827, 4.615], [1.843, 1.567, 7.661], [3.75, 5.052, 1.089], [9.56, 10.941, 4.449], [5.634, 1.165, 4.498], [8.653, 2.645, 2.661], [5.164, 4.213, 9.691], [0.643, 12.497, 1.599], [4.228, 2.259, 12.635], [1.811, 12.376, 11.525], [7.409, 5.876, 0.915], [5.086, 3.011, 5.892], [1.915, 3.824, 3.442], [12.896, 3.886, 8.273], [6.683, 11.201, 11.73], [7.365, 10.105, 1.498], [12.921, 12.673, 5.346], [12.933, 10.579, 4.254], [12.222, 7.555, 10.593], [3.947, 7.065, 7.431], [9.147, 10.086, 9.397], [5.844, 8.384, 9.822], [10.587, 6.034, 2.642], [4.662, 1.783, 2.446], [13.409, 5.356, 0.347], [13.199, 8.534, 1.639], [4.398, 11.427, 2.711], [8.054, 7.423, 4.687], [9.611, 3.245, 12.974], [2.325, 6.505, 10.507]]}}, "structure_relaxed_by_dft": {"cubic_cell_side_angstrom": 13.555, "positions_angstrom": {"As": [[10.553, 1.729, 0.576], [10.88, 7.866, 4.858], [12.966, 1.513, 8.718], [9.403, 0.629, 4.969], [3.073, 6.912, 4.922], [2.904, 7.244, 1.428], [0.989, 7.672, 13.319], [2.057, 11.164, 13.227], [6.929, 2.946, 10.047], [3.335, 2.465, 10.666], [5.385, 8.793, 6.654], [1.263, 10.154, 5.798], [5.255, 5.852, 12.958], [12.864, 13.053, 11.808], [9.806, 1.541, 8.15], [10.657, 11.735, 1.042], [2.506, 1.042, 3.405], [7.891, 8.872, 11.2], [1.113, 3.798, 6.986], [9.69, 11.743, 11.031], [4.81, 10.158, 10.677], [0.63, 6.917, 9.217], [9.603, 6.973, 8.108], [9.658, 9.927, 2.502], [8.462, 5.339, 5.331], [13.319, 6.647, 2.473], [6.577, 11.523, 2.255], [7.788, 3.429, 0.468]], "Se": [[6.151, 1.207, 11.561], [0.103, 10.234, 7.912], [1.586, 4.053, 11.177], [11.8, 12.112, 9.873], [5.514, 11.646, 8.938], [10.488, 5.975, 10.136], [4.122, 10.79, 7.257], [6.723, 11.27, 4.656], [11.381, 6.272, 6.63], [13.004, 1.801, 11.121], [0.828, 7.876, 5.209], [4.039, 12.394, 0.144], [1.418, 9.169, 9.539], [7.421, 1.232, 8.429], [1.221, 0.906, 1.355], [9.954, 12.983, 6.991], [8.988, 13.365, 0.544], [11.417, 0.323, 3.567], [0.001, 3.287, 4.892], [10.492, 10.196, 12.709], [7.877, 5.298, 7.703], [10.128, 2.671, 6.055], [4.702, 8.135, 0.084], [4.534, 8.728, 4.371], [6.287, 5.112, 4.261], [1.714, 1.627, 7.862], [3.687, 5.0, 1.036], [9.067, 11.08, 4.595], [5.639, 1.501, 4.891], [9.445, 3.092, 2.242], [4.789, 3.865, 9.362], [0.699, 12.177, 1.426], [4.613, 2.52, 12.753], [1.589, 12.518, 11.28], [7.46, 5.793, 0.519], [5.21, 3.67, 5.726], [2.003, 3.391, 3.672], [12.683, 3.879, 8.381], [6.645, 10.759, 12.118], [7.527, 9.363, 1.705], [13.129, 13.441, 5.044], [12.722, 11.044, 4.996], [12.19, 7.557, 10.488], [3.892, 6.941, 7.187], [9.084, 10.045, 9.439], [5.919, 8.095, 9.964], [11.002, 6.354, 2.991], [4.782, 1.531, 2.708], [13.247, 5.701, 0.241], [13.412, 8.913, 1.576], [4.214, 11.128, 2.174], [8.475, 7.736, 4.997], [9.604, 3.104, 12.415], [2.375, 6.251, 10.829]]}}, "run_times": ["a learned potential's quench at 0.5 K/ps in LAMMPS, 4 melts to a run, 4 runs (400 atoms): 4,982 to 5,496 s each on 4 vCPUs (AMD EPYC).", "a learned potential's quench of 6 small cells in LAMMPS (82 atoms): 190 s on 4 vCPUs (AMD EPYC).", "r²SCAN-D3 relaxation, 6 runs (78 to 82 atoms): 288 to 645 s each on 16 vCPUs (Intel Xeon).", "r²SCAN-D3 single point, 6 runs (78 to 82 atoms): 13 to 24 s each on 16 vCPUs (Intel Xeon).", "HSE06 single point, 6 runs (78 to 82 atoms): 35 to 101 s each on 16 vCPUs (Intel Xeon)."]}